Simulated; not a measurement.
{"series": "Ions by the loss of X from Zn(vinyl)X, in the gas", "what_changes": "the ligand X", "about": "These values are gathered from the members' own records, and the series may have further members that aren't given here. A pair of members is compared in the methods that have both. The methods disagree on it if two put it in opposite orders, each by more than any stated margin, and it's otherwise too close to tell if one is within that margin. Signs are counted likewise. A percentage is null where the mean size is within the margin. Agreement between methods doesn't show that they're right.", "quantities": [{"quantity": "the threshold at 0 K of dissociative attachment, with the electron on what is lost, in eV", "methods_and_checks": ["A threshold is the least energy that an electron has to bring for the parts at rest, with no barrier or resonance calculated, and a negative one means that the step gives out energy. Single points in PySCF, in a triple-zeta basis with diffuse functions (quadruple zeta for CCSD(T)), on ωB97X-D3(BJ) structures, with a shared spin–orbit shift and, unless the value is vertical, zero-point energy. A member may never have been made. Each ion has the lowest form that any start reached. Other isomers weren't searched for, and may lie lower. Thresholds of attachment aren't checked against measurements."], "members": [{"member": "e⁻ + ZnH(vinyl) → Zn(vinyl) + H⁻ (X = H)", "ωB97M-V": 2.68, "PBE0-D3(BJ)": 2.67, "r²SCAN-D4": 2.65, "B2GP-PLYP-D3(BJ)": 2.81, "CCSD(T)": 2.71}, {"member": "e⁻ + ZnMe(vinyl) → Zn(vinyl) + CH3⁻ (X = Me)", "ωB97M-V": 3.17, "PBE0-D3(BJ)": 3.16, "r²SCAN-D4": 3.1, "B2GP-PLYP-D3(BJ)": 3.17, "CCSD(T)": 3.21}, {"member": "e⁻ + ZnEt(vinyl) → Zn(vinyl) + C2H5⁻ (X = Et)", "ωB97M-V": 3.15, "PBE0-D3(BJ)": 3.16, "r²SCAN-D4": 3.1, "B2GP-PLYP-D3(BJ)": 3.19, "CCSD(T)": 3.25}, {"member": "e⁻ + Zn(vinyl)2 → Zn(vinyl) + C2H3⁻ (X = vinyl, vinyl)", "ωB97M-V": 2.83, "PBE0-D3(BJ)": 2.86, "r²SCAN-D4": 2.81, "B2GP-PLYP-D3(BJ)": 2.9, "CCSD(T)": 2.96}], "agreement": {"margin": 0.05, "all methods": {"on_each_member's_sign": {"agree": 4, "disagree": 0}, "on_each_pair's_order": {"agree": 5, "disagree": 0, "too_close_to_tell": 1}}, "PBE0-D3(BJ) against ωB97M-V": {"on_each_member's_sign": {"agree": 4, "disagree": 0}, "on_each_pair's_order": {"agree": 5, "disagree": 0, "too_close_to_tell": 1}, "mean_difference": 0.005, "mean_absolute_difference_as_percent_of_the_mean_size": 0.5, "mean_absolute_difference_in_changes_between_members_as_percent_of_their_mean_size": 7.8}, "r²SCAN-D4 against ωB97M-V": {"on_each_member's_sign": {"agree": 4, "disagree": 0}, "on_each_pair's_order": {"agree": 5, "disagree": 0, "too_close_to_tell": 1}, "mean_difference": -0.0425, "mean_absolute_difference_as_percent_of_the_mean_size": 1.4, "mean_absolute_difference_in_changes_between_members_as_percent_of_their_mean_size": 9.5}, "B2GP-PLYP-D3(BJ) against ωB97M-V": {"on_each_member's_sign": {"agree": 4, "disagree": 0}, "on_each_pair's_order": {"agree": 5, "disagree": 0, "too_close_to_tell": 1}, "mean_difference": 0.06, "mean_absolute_difference_as_percent_of_the_mean_size": 2.0, "mean_absolute_difference_in_changes_between_members_as_percent_of_their_mean_size": 23.5}, "CCSD(T) against ωB97M-V": {"on_each_member's_sign": {"agree": 4, "disagree": 0}, "on_each_pair's_order": {"agree": 5, "disagree": 0, "too_close_to_tell": 1}, "mean_difference": 0.075, "mean_absolute_difference_as_percent_of_the_mean_size": 2.5, "mean_absolute_difference_in_changes_between_members_as_percent_of_their_mean_size": 20.1}}}]}